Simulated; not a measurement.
{"formula": "S4Br2O15", "space_group": "P1", "property": "Bader charges", "method": {"name": "r²SCAN+rVV10, with Bader's analysis of the density", "program": "our DFT code", "known_error": "In our tests on over 100 crystals, our DFT code's and VASP's mean charges of an element differed by 0.01 e in the median, and by about 0.3 e at most, in perchlorates, where our DFT code's match a calculation with all the electrons."}, "notes": ["Sites are numbered by element in the order of the structure's list, and are given only where an element's atoms differ by 0.05 e or more.", "A Bader charge is not an oxidation state: in a salt it's usually smaller, and in an alloy it also counts how the atoms share the space.", "Our own script averages the atoms' charges, and gives any maximum of the density on a bond between two like atoms of a non-metal or metalloid to those atoms.", "The remaining notes are on the crystal's structure and ground state.", "The gap in r²SCAN+rVV10 is typically 20 to 30% too narrow, by our tests."], "values": {"mean_charges_e": {"S": 3.9, "Br": 1.32, "O": -1.22}, "charges_of_unlike_sites_e": {"O1": -1.32, "O2": -1.31, "O3": -1.24, "O4": -1.11, "O5": -1.33, "O6": -1.19, "O7": -0.88, "O8": -0.9, "O9": -1.33, "O10": -1.3, "O11": -1.35, "O12": -1.26, "O13": -1.03, "O14": -1.34, "O15": -1.33}, "mean_basin_volumes_Å3": {"S": 4.0, "Br": 19.0, "O": 15.5}}, "structure": {"cell": {"a": 5.322, "b": 6.574, "c": 8.725, "alpha": 95.52, "beta": 94.21, "gamma": 108.46}, "sites": [["S", "1a", 0, 0, 0], ["S", "1a", 0.1665, 0.5193, 0.6301], ["S", "1a", 0.5753, 0.0433, 0.4188], ["S", "1a", 0.8228, 0.5541, 0.058], ["Br", "1a", 0.2985, 0.9935, 0.725], ["Br", "1a", 0.5236, 0.5792, 0.3347], ["O", "1a", 0.0525, 0.0742, 0.161], ["O", "1a", 0.0817, 0.5449, 0.0397], ["O", "1a", 0.1713, 0.532, 0.4603], ["O", "1a", 0.2528, 0.9613, 0.9455], ["O", "1a", 0.3022, 0.3819, 0.6886], ["O", "1a", 0.3203, 0.0164, 0.4914], ["O", "1a", 0.3949, 0.7574, 0.7107], ["O", "1a", 0.4775, 0.8257, 0.2846], ["O", "1a", 0.5836, 0.3827, 0.0082], ["O", "1a", 0.6171, 0.2109, 0.3204], ["O", "1a", 0.7884, 0.0284, 0.5205], ["O", "1a", 0.7801, 0.7534, 0.9782], ["O", "1a", 0.84, 0.6353, 0.2377], ["O", "1a", 0.8834, 0.1002, 0.8912], ["O", "1a", 0.9132, 0.5159, 0.6755]], "relaxed_in": "r²SCAN+rVV10", "starting_structure": "a guess, made by putting other elements into another crystal's structure, and relaxing or resizing it with learned potentials"}, "ground_state": {"method": "r²SCAN+rVV10", "program": "our DFT code", "energy_above_hull_meV_per_atom": 37, "magnetic_order": "none"}, "run_times": {"this_property": ["Our DFT code, r²SCAN+rVV10 single point with Bader charges (21 atoms, 140 k-points): 39 s on 16 vCPUs (Intel Xeon)."]}}